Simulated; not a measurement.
{"subject": "Diffusion of W along the Σ11 (113)[1-10] symmetric tilt boundary of Ir (fcc)", "series": ["Solutes and the host's own atoms diffusing along the Σ11 (113)[1-10] symmetric tilt boundary of Ir (fcc), in which the moving element changes", "Diffusion of W along grain boundaries of Ir (fcc), in which the boundary changes", "Diffusion of W along the Σ11 (113)[1-10] symmetric tilt boundary of metals, in which the host changes"], "method": "Plane-wave PAW r²SCAN, at a cutoff of 570 eV, with no spin–orbit coupling, zero-point energy, tunnelling or entropy. The periodic cell has 154 sites and one defect, 9.0 Å from its images. Its size is fixed, as are the atoms at its second boundary, 12.9 Å away. The perfect crystal's cell has 108 sites, and meshes that are about as dense. A learned potential proposed the defect's forms and the hops between them, some of several atoms at once, within about 4.5 Å of the boundary. An optimiser of ours then relaxed on r²SCAN's forces the forms that might be lowest, and the forms and saddles of the lowest routes, aiming at 0.03 eV/Å, on 4 k-points and with a Gaussian smearing of 0.25 eV. Those runs had no spin. It passed by those of the host's hops that the potential, corrected by the case's DFT results, put about 0.3 eV or more under their route's top. Hops in which atoms pass from site to site in a ring round the cell were left out. Each relaxed hop was traced from end to end, in steps that move no atom by more than about 1 Å, so a short one may have no points but its ends and its top. No frequencies were calculated. Each energy is a single point on 28 k-points, with a search for lower electronic states, extrapolated from a smearing of 0.15 eV. There the program solves a few k-points and interpolates to the rest, and the search's trials take a coarser mesh. The other methods are such single points on r²SCAN's deciding structures, on 28 k-points, scaled to their own volume of Ir: PBEsol (330 eV, lengths × 0.9959) and RPBE (330 eV, lengths × 1.011). Lengths, charges and moments are r²SCAN's. A route is a chain of hops that carries W on without end, at least partly along the named direction, and its migration barrier is its highest point over that defect's lowest form. A guest and its vacancy or extra atom travel together, within about half the cell's width, so routes on which they part are left out. Each activation energy counts from the lowest state in its own cell, so where the boundary binds the mover it can have a higher one than the crystal and still carry more. An activation energy adds the cost of forming that defect from the lowest state of W in the same cell, with the host's atoms taken from or given to the perfect crystal.", "known_errors": "In random cases without a gap, a second search, twice as hard and on another potential, changed the easiest direction's value by 0.03 eV on average (2% of the mean value), and by over 0.1 eV in 4 of 32, and the other direction's by 0.02 eV on average (1% of the mean value), and by over 0.1 eV in 3 of 32. In tests, mostly of metals' grain boundaries, a new search in a cell of about twice the area changed the easiest direction's value by 0.15 eV on average (8% of the mean value), and by over 0.1 eV in 7 of 12, and the other direction's by 0.13 eV on average (6% of the mean value), and by over 0.1 eV in 3 of 11. One ordered boundary or interface at 0 K isn't a real one, which is more disordered and has many routes.", "lab_check": "This sort missed its lab check, of activation energies in metals. Differences between guests in one metal were off by 0.41 eV, or 148% of their measured size. Differences between metals' self-diffusion were off by 0.50 eV, or 54% of their measured size. Most guests' measurements are of the triple product, which includes segregation, and were compared with the route's top over the guest in the perfect crystal. The median of three of our higher-energy boundaries stood for a polycrystal. Each was taken in its easiest direction, though a real polycrystal needs the harder ones too.", "clean_boundary": {"method": "r²SCAN", "crystal": "fcc", "sigma": 11, "disorientation_deg": 50.48, "energy_J_m2": 0.605, "excess_volume_A": 0.13, "work_of_separation_J_m2": 5.66, "roomiest_hole_radius_A": 2.08, "roomiest_hole_radius_in_the_bulk_A": 1.92, "repeat_in_coincidence_cells": 1, "found_by": "A search of 2,755 trials on interatomic potentials, ranked by the learned PET-MAD, varied the grains' slide, the boundary's number of atoms and its repeat, at the crystal's composition. r²SCAN relaxed the lowest candidates, and this is the lowest of those that ended soundly, or the simplest that ties with it."}, "in_the_perfect_crystal": [{"defect": "W on a site", "searched": {"PET-MAD": {"starts": 5, "forms": 1}, "r²SCAN": {"forms": 1}}, "forms": [{"form": "A", "W": {"neighbours_A": {"Ir": [2.7, 2.7, 2.7, 2.7, 2.7, 2.7, 2.7, 2.7, 2.7, 2.7, 2.7, 2.7]}, "next_atom_beyond_those_A": 3.85, "Voronoi_volume_A3": 14.0, "from_the_nearest_Ir_site_A": 0.0, "Bader_charge_e": 1.37}, "over_the_lowest_form_eV": {"r²SCAN": 0.0}}], "lowest_form_over_the_lowest_state_of_W_here_eV": {"r²SCAN": 0.0, "PBEsol": 0.0, "RPBE": 0.0}}, {"defect": "W in place of Ir, with one Ir vacancy", "searched": {"PET-MAD": {"starts": 20, "forms": 6, "paths": 12}, "r²SCAN": {"forms": 3, "paths": 2}}, "forms": [{"form": "A", "W": {"neighbours_A": {"Ir": [2.68, 2.68, 2.68, 2.68, 2.71, 2.71, 2.71, 2.72, 2.72, 2.72, 2.72, 2.76]}, "next_atom_beyond_those_A": 3.82, "Voronoi_volume_A3": 14.0, "from_the_nearest_Ir_site_A": 0.04, "Bader_charge_e": 1.38}, "emptiest_Ir_site_before_it_was_emptied": {"neighbours_A": {"Ir": [2.72, 2.72, 2.72, 2.72, 2.72, 2.72, 2.72, 2.72, 2.72, 2.72, 2.72, 2.72]}, "next_atom_beyond_those_A": 3.84, "Voronoi_volume_A3": 14.2}, "nearest_atom_to_that_site_now_A": 2.68, "W_to_that_A": 5.39, "over_the_lowest_form_eV": {"r²SCAN": 0.0}}, {"form": "B", "W": {"neighbours_A": {"Ir": [2.7, 2.7, 2.7, 2.7, 2.7, 2.7, 2.7, 2.71, 2.71, 2.71, 2.71, 2.71]}, "next_atom_beyond_those_A": 3.84, "Voronoi_volume_A3": 14.0, "from_the_nearest_Ir_site_A": 0.0, "Bader_charge_e": 1.37}, "emptiest_Ir_site_before_it_was_emptied": {"neighbours_A": {"Ir": [2.72, 2.72, 2.72, 2.72, 2.72, 2.72, 2.72, 2.72, 2.72, 2.72, 2.72, 2.72]}, "next_atom_beyond_those_A": 3.84, "Voronoi_volume_A3": 14.2}, "nearest_atom_to_that_site_now_A": 2.66, "W_to_that_A": 7.19, "over_the_lowest_form_eV": {"r²SCAN": 0.06}}, {"form": "C", "W": {"neighbours_A": {"Ir": [2.66, 2.66, 2.66, 2.66, 2.69, 2.7, 2.71, 2.73, 2.73, 2.73, 2.73]}, "next_atom_beyond_those_A": 3.78, "Voronoi_volume_A3": 14.9, "from_the_nearest_Ir_site_A": 0.05, "Bader_charge_e": 1.37}, "emptiest_Ir_site_before_it_was_emptied": {"neighbours_A": {"Ir": [2.72, 2.72, 2.72, 2.72, 2.72, 2.72, 2.72, 2.72, 2.72, 2.72, 2.72, 2.72]}, "next_atom_beyond_those_A": 3.84, "Voronoi_volume_A3": 14.2}, "nearest_atom_to_that_site_now_A": 2.67, "W_to_that_A": 2.67, "over_the_lowest_form_eV": {"r²SCAN": 0.25}}], "lowest_form_over_the_lowest_state_of_W_here_eV": {"r²SCAN": 1.58, "PBEsol": 1.82, "RPBE": 1.5}, "main_hops": [{"hop": 1, "between_forms": ["C", "C"], "atoms_that_move_A": [["W", 2.62]], "W_at_the_top": {"neighbours_A": {"Ir": [2.46, 2.47, 2.47, 2.47, 2.93, 2.93, 2.93, 2.93]}, "next_atom_beyond_those_A": 3.59, "Voronoi_volume_A3": 17.6, "Bader_charge_e": 1.36}, "top_over_its_two_ends_eV": {"r²SCAN": [3.04, 3.04]}, "top_over_the_lowest_form_eV": {"r²SCAN": 3.29}}], "lowest_route_in_any_direction": {"hops_in_a_repeat": 4, "repeat_A": 2.72, "highest_hop": 1, "migration_barrier_eV": {"r²SCAN": 3.29, "PBEsol": 3.34, "RPBE": 3.08}}}, {"defect": "W as an interstitial, or on a site beside an interstitial Ir atom", "not_calculated": "The learned potential put this defect's forms, and any routes that it found, over 1 eV above another's."}], "at_the_boundary": [{"defect": "W on a site", "searched": {"PET-MAD": {"starts": 20, "forms": 4}, "r²SCAN": {"forms": 4}}, "forms": [{"form": "A", "W": {"height_A": 2.32, "neighbours_A": {"Ir": [2.64, 2.65, 2.65, 2.7, 2.71, 2.71, 2.72, 2.74, 2.75, 2.75, 2.75, 2.75]}, "next_atom_beyond_those_A": 3.81, "Voronoi_volume_A3": 14.0, "from_the_nearest_Ir_site_A": 0.02, "Bader_charge_e": 1.37}, "over_the_lowest_form_eV": {"r²SCAN": 0.0}}, {"form": "B", "W": {"height_A": 3.54, "neighbours_A": {"Ir": [2.67, 2.67, 2.7, 2.7, 2.7, 2.7, 2.7, 2.71, 2.71, 2.72, 2.72, 2.72]}, "next_atom_beyond_those_A": 3.84, "Voronoi_volume_A3": 13.9, "from_the_nearest_Ir_site_A": 0.02, "Bader_charge_e": 1.36}, "over_the_lowest_form_eV": {"r²SCAN": 0.11}}], "lowest_form_over_the_lowest_state_of_W_here_eV": {"r²SCAN": 0.0, "PBEsol": 0.0, "RPBE": 0.0}}, {"defect": "W in place of Ir, with one Ir vacancy", "searched": {"PET-MAD": {"starts": 103, "forms": 85, "paths": 137}, "r²SCAN": {"forms": 24, "paths": 12, "further_tops_looked_at": 2}}, "forms": [{"form": "A", "W": {"height_A": 3.52, "neighbours_A": {"Ir": [2.66, 2.66, 2.67, 2.7, 2.7, 2.71, 2.72, 2.72, 2.72, 2.73, 2.73, 2.76]}, "next_atom_beyond_those_A": 3.81, "Voronoi_volume_A3": 14.0, "from_the_nearest_Ir_site_A": 0.05, "Bader_charge_e": 1.38}, "emptiest_Ir_site_before_it_was_emptied": {"height_A": 1.29, "neighbours_A": {"Ir": [2.58, 2.67, 2.67, 2.67, 2.67, 2.68, 2.72, 2.72, 2.76, 2.76, 2.8]}, "next_atom_beyond_those_A": 3.75, "Voronoi_volume_A3": 14.6}, "nearest_atom_to_that_site_now_A": 2.49, "W_to_that_A": 5.37, "over_the_lowest_form_eV": {"r²SCAN": 0.0}}, {"form": "B", "W": {"height_A": 2.3, "neighbours_A": {"Ir": [2.64, 2.64, 2.65, 2.7, 2.7, 2.71, 2.73, 2.75, 2.75, 2.75, 2.75, 2.76]}, "next_atom_beyond_those_A": 3.81, "Voronoi_volume_A3": 14.1, "from_the_nearest_Ir_site_A": 0.04, "Bader_charge_e": 1.37}, "emptiest_Ir_site_before_it_was_emptied": {"height_A": 1.29, "neighbours_A": {"Ir": [2.58, 2.67, 2.67, 2.67, 2.67, 2.68, 2.72, 2.72, 2.76, 2.76, 2.8]}, "next_atom_beyond_those_A": 3.75, "Voronoi_volume_A3": 14.6}, "nearest_atom_to_that_site_now_A": 2.49, "W_to_that_A": 5.14, "over_the_lowest_form_eV": {"r²SCAN": 0.02}}, {"form": "C", "W": {"height_A": 2.3, "neighbours_A": {"Ir": [2.64, 2.65, 2.67, 2.69, 2.7, 2.71, 2.71, 2.74, 2.74, 2.74, 2.76, 2.76]}, "next_atom_beyond_those_A": 3.8, "Voronoi_volume_A3": 14.0, "from_the_nearest_Ir_site_A": 0.04, "Bader_charge_e": 1.36}, "emptiest_Ir_site_before_it_was_emptied": {"height_A": 1.29, "neighbours_A": {"Ir": [2.58, 2.67, 2.67, 2.67, 2.67, 2.68, 2.72, 2.72, 2.76, 2.76, 2.8]}, "next_atom_beyond_those_A": 3.75, "Voronoi_volume_A3": 14.6}, "nearest_atom_to_that_site_now_A": 2.53, "W_to_that_A": 4.35, "over_the_lowest_form_eV": {"r²SCAN": 0.06}}, {"form": "D", "W": {"height_A": 1.3, "neighbours_A": {"Ir": [2.54, 2.6, 2.61, 2.64, 2.66, 2.66, 2.72, 2.75, 2.78, 2.8]}, "next_atom_beyond_those_A": 3.66, "Voronoi_volume_A3": 15.5, "from_the_nearest_Ir_site_A": 0.04, "Bader_charge_e": 1.37}, "emptiest_Ir_site_before_it_was_emptied": {"height_A": 1.29, "neighbours_A": {"Ir": [2.58, 2.67, 2.67, 2.67, 2.67, 2.68, 2.72, 2.72, 2.76, 2.76, 2.8]}, "next_atom_beyond_those_A": 3.75, "Voronoi_volume_A3": 14.6}, "nearest_atom_to_that_site_now_A": 2.49, "W_to_that_A": 2.68, "over_the_lowest_form_eV": {"r²SCAN": 0.18}}, {"form": "E", "W": {"height_A": 2.29, "neighbours_A": {"Ir": [2.66, 2.66, 2.67, 2.67, 2.69, 2.69, 2.7, 2.7, 2.75, 2.78, 2.78]}, "next_atom_beyond_those_A": 3.75, "Voronoi_volume_A3": 15.1, "from_the_nearest_Ir_site_A": 0.07, "Bader_charge_e": 1.36}, "emptiest_Ir_site_before_it_was_emptied": {"height_A": 1.29, "neighbours_A": {"Ir": [2.58, 2.67, 2.67, 2.67, 2.67, 2.68, 2.72, 2.72, 2.76, 2.76, 2.8]}, "next_atom_beyond_those_A": 3.75, "Voronoi_volume_A3": 14.6}, "nearest_atom_to_that_site_now_A": 2.5, "W_to_that_A": 2.62, "over_the_lowest_form_eV": {"r²SCAN": 0.18}}, {"form": "F", "W": {"height_A": 1.31, "neighbours_A": {"Ir": [2.56, 2.61, 2.61, 2.69, 2.69, 2.7, 2.7, 2.72, 2.72, 2.79]}, "next_atom_beyond_those_A": 3.74, "Voronoi_volume_A3": 15.5, "from_the_nearest_Ir_site_A": 0.05, "Bader_charge_e": 1.37}, "emptiest_Ir_site_before_it_was_emptied": {"height_A": 2.34, "neighbours_A": {"Ir": [2.67, 2.67, 2.68, 2.72, 2.72, 2.74, 2.74, 2.74, 2.74, 2.74, 2.75, 2.75]}, "next_atom_beyond_those_A": 3.82, "Voronoi_volume_A3": 14.3}, "nearest_atom_to_that_site_now_A": 2.62, "W_to_that_A": 2.63, "over_the_lowest_form_eV": {"r²SCAN": 0.53}}], "lowest_form_over_the_lowest_state_of_W_here_eV": {"r²SCAN": 1.46, "PBEsol": 1.68, "RPBE": 1.37}, "main_hops": [{"hop": 1, "between_forms": ["D", "D"], "atoms_that_move_A": [["W", 2.65]], "W_at_the_top": {"height_A": 0.99, "neighbours_A": {"Ir": [2.47, 2.5, 2.55, 2.6, 2.6, 2.67, 2.91, 3.04]}, "next_atom_beyond_those_A": 3.3, "Voronoi_volume_A3": 17.0, "Bader_charge_e": 1.36}, "top_over_its_two_ends_eV": {"r²SCAN": [1.28, 1.28]}, "top_over_the_lowest_form_eV": {"r²SCAN": 1.45}}, {"hop": 2, "between_forms": ["one that isn't listed", "one that isn't listed"], "atoms_that_move_A": [["Ir", 2.6]], "Ir_at_the_top": {"height_A": 4.06, "neighbours_A": {"W": [2.47], "Ir": [2.51, 2.52, 2.55, 2.87, 2.88, 2.94, 2.95]}, "next_atom_beyond_those_A": 3.44, "Voronoi_volume_A3": 17.8, "Bader_charge_e": -0.09}, "top_over_the_lowest_form_eV": {"r²SCAN": 2.76}}, {"hop": 3, "between_forms": ["one that isn't listed", "E"], "atoms_that_move_A": [["Ir", 2.53]], "Ir_at_the_top": {"height_A": 2.34, "neighbours_A": {"W": [2.45], "Ir": [2.49, 2.5, 2.53, 2.88, 2.89, 2.9, 2.9]}, "next_atom_beyond_those_A": 3.55, "Voronoi_volume_A3": 17.7, "Bader_charge_e": -0.1}, "top_over_the_lowest_form_eV": {"r²SCAN": 2.79}}, {"hop": 4, "between_forms": ["one that isn't listed", "one that isn't listed"], "atoms_that_move_A": [["W", 2.56]], "W_at_the_top": {"height_A": 1.58, "neighbours_A": {"Ir": [2.44, 2.45, 2.49, 2.59, 2.71, 2.75]}, "next_atom_beyond_those_A": 3.16, "Voronoi_volume_A3": 17.3, "Bader_charge_e": 1.35}, "top_over_the_lowest_form_eV": {"r²SCAN": 2.79}}, {"hop": 5, "between_forms": ["E", "F"], "atoms_that_move_A": [["W", 2.57]], "W_at_the_top": {"height_A": 1.7, "neighbours_A": {"Ir": [2.46, 2.47, 2.53, 2.53]}, "next_atom_beyond_those_A": 2.89, "Voronoi_volume_A3": 17.4, "Bader_charge_e": 1.33}, "top_over_its_two_ends_eV": {"r²SCAN": [2.67, 2.32]}, "top_over_the_lowest_form_eV": {"r²SCAN": 2.86}}], "lowest_route_along_[1-10]": {"hops_in_a_repeat": 7, "repeat_A": {"[1-10]": 2.72, "[33-2]": 0.0}, "highest_hop": 1, "migration_barrier_eV": {"r²SCAN": 1.45, "PBEsol": 1.47, "RPBE": 1.38}}, "lowest_route_along_[33-2]": {"hops_in_a_repeat": 10, "repeat_A": {"[1-10]": 1.36, "[33-2]": 4.51}, "highest_hop": 5, "migration_barrier_eV": {"r²SCAN": 2.86, "PBEsol": 2.86, "RPBE": 2.67}}}, {"defect": "W as an interstitial, or on a site beside an interstitial Ir atom", "not_calculated": "The learned potential put this defect's forms, and any routes that it found, over 1 eV above another's."}], "result": {"in the perfect crystal": {"carried_in_r²SCAN_by": "W in place of Ir, with one Ir vacancy", "activation_energy_eV": {"r²SCAN": 4.87, "PBEsol": 5.16, "RPBE": 4.58}}, "along [1-10]": {"carried_in_r²SCAN_by": "W in place of Ir, with one Ir vacancy", "activation_energy_eV": {"r²SCAN": 2.91, "PBEsol": 3.15, "RPBE": 2.75}}, "along [33-2]": {"carried_in_r²SCAN_by": "W in place of Ir, with one Ir vacancy", "activation_energy_eV": {"r²SCAN": 4.32, "PBEsol": 4.53, "RPBE": 4.04}}, "segregation_energy_eV_negative_if_bound": {"r²SCAN": -0.05, "PBEsol": -0.05, "RPBE": -0.05}, "easiest_top_over_the_lowest_state_in_the_perfect_crystal_eV": {"r²SCAN": 2.86, "PBEsol": 3.09, "RPBE": 2.7}, "easiest_direction_less_the_perfect_crystal_eV": {"r²SCAN": -1.96, "PBEsol": -2.01, "RPBE": -1.83}, "agreement": "The methods agree on the sign. In r²SCAN, PBEsol and RPBE the activation energy is lower along the boundary. They span 0.18 eV, or 9% of the largest.", "with_the_segregation_energy_counted": {"about": "That difference plus the segregation energy is the change in the activation energy of the flux of W, while it's dilute and in equilibrium with the perfect crystal. A strongly bound one soon fills its sites, and then gains less.", "easiest_direction_less_the_perfect_crystal_eV": {"r²SCAN": -2.0, "PBEsol": -2.07, "RPBE": -1.88}, "agreement": "The methods agree on the sign. In r²SCAN, PBEsol and RPBE that flux has a lower activation energy along the boundary. They span 0.19 eV, or 9% of the largest."}, "log10_rates": {"about": "The common logarithm of (kT/h) exp(−E/kT), per second, with that activation energy as E. The prefactor is assumed, and entropies and correlation are left out, so it may be off by a few powers of ten.", "at_100_C": {"easiest direction": {"r²SCAN": -26.4, "PBEsol": -29.7, "RPBE": -24.3, "spread": 5.4}, "perfect crystal": {"r²SCAN": -52.9, "PBEsol": -56.8, "RPBE": -49.0, "spread": 7.8}}, "at_400_C": {"easiest direction": {"r²SCAN": -8.6, "PBEsol": -10.4, "RPBE": -7.4, "spread": 3.0}, "perfect crystal": {"r²SCAN": -23.3, "PBEsol": -25.5, "RPBE": -21.1, "spread": 4.4}}}}, "structures": {"of": "W in place of Ir, with one Ir vacancy, at the boundary, relaxed in r²SCAN", "cell_A": [[9.5158, -4.5086, 0.0], [0.0, 9.0173, 0.0], [0.0, 0.0, 25.7641]], "boundary_at_z_A": 12.88, "symbols": "Ir Ir Ir Ir Ir Ir Ir Ir Ir Ir Ir Ir Ir Ir Ir Ir Ir Ir Ir Ir Ir Ir Ir Ir Ir Ir Ir Ir Ir Ir Ir Ir Ir Ir Ir Ir Ir Ir Ir Ir Ir Ir Ir Ir Ir Ir Ir Ir Ir Ir Ir Ir Ir Ir Ir Ir Ir Ir Ir Ir Ir Ir Ir Ir Ir Ir Ir Ir Ir Ir Ir Ir Ir Ir Ir Ir Ir Ir Ir Ir Ir Ir Ir Ir Ir Ir Ir Ir Ir Ir Ir Ir Ir Ir Ir Ir Ir Ir Ir Ir Ir Ir Ir Ir Ir Ir Ir Ir Ir Ir Ir Ir Ir Ir Ir Ir Ir Ir Ir Ir Ir Ir Ir Ir Ir Ir Ir Ir Ir Ir Ir Ir Ir Ir Ir Ir Ir Ir Ir Ir Ir Ir Ir Ir Ir Ir Ir Ir Ir Ir Ir Ir W", "lowest_form_A": [[0.68, 2.23, 0.0], [2.04, 0.2, 1.29], [2.04, 0.2, 24.47], [2.04, 6.74, 0.0], [3.4, 4.71, 1.29], [3.4, 4.71, 24.47], [3.4, 2.23, 0.0], [4.76, 0.2, 1.29], [4.76, 0.2, 24.47], [4.76, 6.74, 0.0], [6.12, 4.71, 1.29], [6.12, 4.71, 24.47], [6.12, 2.23, 0.0], [7.48, 0.2, 1.29], [7.48, 0.2, 24.47], [7.48, 6.74, 0.0], [8.84, 4.71, 1.29], [8.84, 4.71, 24.47], [8.84, 2.23, 0.0], [10.2, 0.2, 1.29], [10.2, 0.2, 24.47], [2.04, 2.67, 2.35], [0.68, 0.62, 3.56], [3.4, 3.08, 4.71], [2.04, 1.03, 5.88], [2.05, 3.49, 7.04], [0.67, 1.43, 8.2], [2.04, 1.86, 10.54], [2.02, 4.32, 11.59], [3.41, 2.26, 12.86], [2.05, 4.3, 14.18], [2.04, 1.84, 15.22], [3.4, 3.89, 16.44], [0.68, 1.44, 17.57], [2.04, 3.48, 18.74], [2.04, 1.02, 19.89], [3.4, 3.07, 21.06], [0.68, 0.62, 22.2], [2.04, 2.67, 23.42], [3.4, 7.18, 2.35], [2.04, 5.13, 3.56], [4.76, 7.58, 4.7], [3.4, 5.53, 5.86], [3.4, 7.97, 7.02], [2.06, 5.93, 8.21], [4.77, 8.4, 9.35], [3.42, 6.36, 10.54], [3.42, 8.84, 11.59], [4.77, 6.82, 12.86], [3.41, 8.8, 14.15], [3.4, 6.34, 15.21], [4.77, 8.4, 16.41], [2.04, 5.94, 17.57], [3.41, 7.99, 18.72], [3.4, 5.53, 19.89], [4.76, 7.58, 21.06], [2.04, 5.13, 22.2], [3.4, 7.18, 23.42], [4.76, 2.67, 2.34], [3.4, 0.62, 3.57], [6.13, 3.07, 4.68], [4.76, 1.03, 5.88], [4.75, 3.48, 7.04], [3.4, 1.46, 8.21], [6.11, 3.9, 9.34], [4.77, 1.83, 10.56], [4.78, 4.33, 11.6], [6.13, 2.28, 12.89], [4.75, 4.29, 14.18], [4.77, 1.84, 15.2], [6.12, 3.88, 16.43], [3.4, 1.43, 17.57], [4.76, 3.48, 18.74], [4.76, 1.02, 19.89], [6.12, 3.07, 21.07], [3.4, 0.62, 22.2], [4.76, 2.67, 23.42], [6.12, 7.18, 2.35], [4.76, 5.13, 3.56], [7.47, 7.58, 4.7], [6.12, 5.54, 5.88], [6.12, 8.02, 7.02], [4.75, 5.94, 8.21], [7.43, 8.41, 9.36], [6.12, 6.39, 10.56], [7.47, 6.81, 12.86], [6.12, 8.82, 14.08], [6.12, 6.36, 15.18], [7.47, 8.4, 16.41], [4.76, 5.94, 17.57], [6.12, 7.99, 18.73], [6.12, 5.53, 19.89], [7.48, 7.58, 21.06], [4.76, 5.13, 22.2], [6.12, 7.18, 23.42], [7.48, 2.67, 2.34], [6.12, 0.62, 3.56], [8.84, 3.07, 4.7], [7.48, 1.03, 5.88], [7.47, 3.48, 7.02], [6.12, 1.45, 8.23], [8.86, 3.89, 9.33], [7.46, 1.82, 10.55], [7.49, 4.31, 11.59], [8.83, 2.26, 12.86], [7.48, 4.3, 14.17], [7.47, 1.84, 15.2], [8.84, 3.89, 16.43], [6.12, 1.44, 17.56], [7.48, 3.48, 18.74], [7.48, 1.02, 19.89], [8.84, 3.07, 21.06], [6.12, 0.62, 22.2], [7.48, 2.67, 23.42], [8.84, 7.18, 2.34], [7.48, 5.13, 3.56], [10.18, 7.58, 4.7], [8.84, 5.54, 5.87], [8.83, 8.0, 7.03], [7.47, 5.96, 8.2], [10.21, 8.4, 9.33], [8.81, 6.37, 10.55], [8.8, 8.81, 11.58], [10.19, 6.78, 12.88], [8.83, 8.81, 14.15], [8.83, 6.35, 15.21], [10.19, 8.4, 16.43], [7.47, 5.94, 17.57], [8.83, 7.99, 18.72], [8.84, 5.53, 19.89], [10.2, 7.58, 21.06], [7.48, 5.13, 22.2], [8.84, 7.18, 23.42], [10.2, 2.67, 2.35], [8.84, 0.62, 3.56], [11.56, 3.07, 4.72], [10.2, 1.03, 5.88], [10.19, 3.51, 7.01], [8.84, 1.44, 8.2], [11.57, 3.9, 9.33], [10.19, 1.84, 10.54], [10.19, 4.29, 11.6], [11.56, 2.27, 12.88], [10.19, 4.3, 14.17], [10.2, 1.84, 15.21], [11.56, 3.89, 16.42], [8.84, 1.44, 17.57], [10.2, 3.48, 18.74], [10.2, 1.02, 19.89], [11.56, 3.07, 21.06], [8.84, 0.62, 22.2], [10.2, 2.67, 23.42], [3.41, 3.87, 9.37]], "top_of_the_easiest_route_A": [[0.68, 2.23, 0.0], [2.04, 0.2, 1.29], [2.04, 0.2, 24.47], [2.04, 6.74, 0.0], [3.4, 4.71, 1.29], [3.4, 4.71, 24.47], [3.4, 2.23, 0.0], [4.76, 0.2, 1.29], [4.76, 0.2, 24.47], [4.76, 6.74, 0.0], [6.12, 4.71, 1.29], [6.12, 4.71, 24.47], [6.12, 2.23, 0.0], [7.48, 0.2, 1.29], [7.48, 0.2, 24.47], [7.48, 6.74, 0.0], [8.84, 4.71, 1.29], [8.84, 4.71, 24.47], [8.84, 2.23, 0.0], [10.2, 0.2, 1.29], [10.2, 0.2, 24.47], [2.04, 2.67, 2.34], [0.68, 0.63, 3.56], [3.4, 3.08, 4.69], [2.05, 1.05, 5.87], [2.04, 3.51, 7.03], [0.7, 1.47, 8.2], [3.42, 3.95, 9.37], [2.07, 1.96, 10.6], [3.43, 2.16, 12.93], [2.0, 4.27, 14.1], [2.02, 1.8, 15.22], [3.39, 3.86, 16.41], [0.67, 1.4, 17.57], [2.04, 3.46, 18.72], [2.04, 1.0, 19.89], [3.4, 3.06, 21.06], [0.68, 0.61, 22.2], [2.04, 2.66, 23.42], [3.4, 7.18, 2.34], [2.04, 5.14, 3.56], [4.76, 7.59, 4.7], [3.41, 5.55, 5.87], [3.41, 8.02, 7.01], [2.04, 5.98, 8.2], [4.78, 8.47, 9.32], [3.43, 6.44, 10.41], [3.41, 8.85, 11.59], [4.74, 6.73, 12.83], [3.38, 8.73, 14.17], [3.39, 6.29, 15.22], [4.75, 8.36, 16.42], [2.03, 5.91, 17.56], [3.39, 7.96, 18.74], [3.39, 5.51, 19.89], [4.76, 7.56, 21.06], [2.04, 5.12, 22.2], [3.4, 7.17, 23.42], [4.76, 2.67, 2.34], [3.4, 0.63, 3.56], [6.12, 3.09, 4.7], [4.76, 1.05, 5.87], [4.77, 3.51, 7.01], [3.41, 1.5, 8.2], [6.12, 3.92, 9.35], [4.76, 1.92, 10.56], [6.14, 2.26, 12.87], [4.73, 4.27, 13.96], [4.75, 1.81, 15.21], [6.11, 3.86, 16.43], [3.39, 1.4, 17.57], [4.74, 3.46, 18.72], [4.75, 1.0, 19.89], [6.11, 3.06, 21.06], [3.4, 0.61, 22.2], [4.76, 2.66, 23.42], [6.12, 7.18, 2.35], [4.76, 5.14, 3.56], [7.49, 7.6, 4.71], [6.13, 5.55, 5.87], [6.13, 8.02, 7.01], [4.79, 5.98, 8.2], [7.48, 8.42, 9.33], [6.14, 6.35, 10.53], [6.12, 8.84, 11.6], [7.46, 6.75, 12.86], [6.11, 8.78, 14.17], [6.09, 6.3, 15.19], [7.46, 8.36, 16.42], [4.75, 5.91, 17.56], [6.11, 7.96, 18.74], [6.11, 5.51, 19.89], [7.48, 7.56, 21.06], [4.75, 5.12, 22.2], [6.12, 7.17, 23.42], [7.48, 2.68, 2.35], [6.12, 0.63, 3.56], [8.84, 3.09, 4.71], [7.48, 1.04, 5.86], [7.48, 3.51, 7.02], [6.13, 1.48, 8.19], [8.86, 3.91, 9.34], [7.47, 1.87, 10.54], [7.47, 4.32, 11.58], [8.85, 2.25, 12.86], [7.45, 4.26, 14.15], [7.46, 1.81, 15.22], [8.82, 3.86, 16.42], [6.11, 1.4, 17.57], [7.47, 3.46, 18.74], [7.47, 1.0, 19.9], [8.83, 3.06, 21.06], [6.11, 0.61, 22.2], [7.48, 2.66, 23.42], [8.84, 7.18, 2.35], [7.48, 5.14, 3.56], [10.21, 7.6, 4.71], [8.85, 5.55, 5.87], [8.85, 8.02, 7.03], [7.5, 5.96, 8.2], [10.22, 8.43, 9.35], [8.87, 6.38, 10.55], [8.84, 8.82, 11.59], [10.17, 6.77, 12.88], [8.84, 8.78, 14.16], [8.82, 6.32, 15.22], [10.16, 8.36, 16.46], [7.46, 5.92, 17.56], [8.82, 7.96, 18.75], [8.83, 5.51, 19.89], [10.2, 7.56, 21.06], [7.47, 5.12, 22.2], [8.84, 7.17, 23.42], [10.2, 2.68, 2.35], [8.84, 0.63, 3.56], [11.56, 3.08, 4.7], [10.2, 1.04, 5.87], [10.2, 3.51, 7.02], [8.84, 1.45, 8.2], [11.56, 3.94, 9.33], [10.21, 1.82, 10.55], [10.22, 4.33, 11.6], [11.56, 2.21, 12.84], [10.18, 4.29, 14.17], [10.18, 1.8, 15.21], [11.54, 3.85, 16.43], [8.82, 1.41, 17.56], [10.18, 3.45, 18.74], [10.19, 1.0, 19.89], [11.55, 3.05, 21.06], [8.83, 0.61, 22.2], [10.19, 2.66, 23.42], [3.16, 4.48, 11.9]]}, "run_times": ["search for forms and paths on the learned potential PET-MAD, 13 runs (107 to 154 atoms): 2 to 2,574 s each on 8 vCPUs (AMD EPYC, Intel Xeon).", "search for forms and paths on the learned potential PET-MAD, 2 runs (153 to 155 atoms): 649 to 5,741 s each on 16 vCPUs (AMD EPYC).", "force constants on the learned potential PET-MAD, from which DFT's optimiser starts, 14 runs (153 to 154 atoms): 42 to 183 s each on 8 vCPUs (AMD EPYC, Intel Xeon).", "r²SCAN relaxations of forms, paths and saddles in the DFT code, 15 runs (153 to 154 atoms): 15 to 135 s each on one H100.", "r²SCAN single point, with a search for lower electronic states, in the DFT code, 18 runs (107 to 154 atoms): 41 to 86 s each on one H100.", "PBEsol stresses of the perfect crystal, for its lattice, in the DFT code (1 atoms): 5 s on 16 vCPUs (AMD EPYC).", "PBEsol single point, with a search for lower electronic states, in the DFT code, 5 runs (153 to 154 atoms): 24 to 26 s each on one H100.", "RPBE stresses of the perfect crystal, for its lattice, in the DFT code (1 atoms): 5 s on 16 vCPUs (AMD EPYC).", "RPBE single point, with a search for lower electronic states, in the DFT code, 5 runs (153 to 154 atoms): 25 to 29 s each on one H100.", "r²SCAN single point, with a search for lower electronic states, in the DFT code, 2 runs (108 to 154 atoms): 49 to 67 s each on one H200.", "PBEsol single point, with a search for lower electronic states, in the DFT code (154 atoms): 23 s on one H200.", "RPBE single point, with a search for lower electronic states, in the DFT code (154 atoms): 34 s on one H200.", "r²SCAN relaxations of forms, paths and saddles in the DFT code, 6 runs (107 to 108 atoms): 486 to 1,107 s each on 8 vCPUs (AMD EPYC 9755).", "PBEsol single point, with a search for lower electronic states, in the DFT code, 4 runs (107 to 108 atoms): 189 to 401 s each on 8 vCPUs (AMD EPYC, AMD EPYC 9755).", "RPBE single point, with a search for lower electronic states, in the DFT code, 4 runs (107 to 108 atoms): 219 to 405 s each on 8 vCPUs (AMD EPYC, AMD EPYC 9755)."]}